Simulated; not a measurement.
{"film": "amorphous Ga–Zn oxide (Ga:Zn = 1:5)", "defect": "an oxygen vacancy", "series": "Oxygen vacancies in amorphous Ga–Zn oxide (Ga:Zn = 1:5), from site to site", "method": "Plane-wave PAW DFT in our DFT code, at the one k-point (¼, ¼, ¼) and at the film's own fixed lattice. r²SCAN found the structures, with the middle of a smooth cutoff at 330 eV in the searches and then at 540 eV. HSE06, DD-PBE0 and HISS are single points at those structures, at 510 eV. DD-PBE0 has 1/ε∞ = 0.288 of exact exchange, by the film's calculated ε∞, and HISS is a double range-separated hybrid. An even number of electrons was relaxed without spin, and then tested for a lower magnetic state in r²SCAN, but in the hybrids only at saddles with a narrow gap. \"HSE06, relaxed\" is no single point, but has each structure converged again in HSE06. At each charge DFT relaxed starting structures about the site, and for a full shell that stayed there a learned potential proposed more. The lowest form at the site was taken, which needn't be the lowest in the cell. Where hops were searched, it then settled, step by step, into any lower minimum that it reaches with its electrons kept, either over less than 0.2 eV or, if that minimum is no hop away, by a way no higher than its lowest hop. Values are for the settled form unless they say otherwise. A vacancy lies at that O site of the perfect film which is left over when all O are matched to those by the least movement, so it can move while trapped electrons stay on some of the same metals. An ionised one often settles at another site, and its main level then includes that move. Annealing, which wasn't done, would let an ionised one find lower sites and the glass close up further about it, and so raise its levels. A hop moves an O or H by over 1.5 Å to another site, or changes what an H is bonded to. It keeps any trapped electrons at every minimum and saddle on its way, and in r²SCAN has a barrier back of at least 0.15 eV. Its barrier is r²SCAN's highest saddle over the start, with no zero-point energy or correction for images. Where it has several, those within 0.1 eV of that one were tested too, and some lower ones, as where its prefactor is large. Its rate adds the waiting time over any of them that lengthens the wait by a quarter or more in some method. An untested one may still be the slowest. A rate is along that one way, and counts no time in any minimum but the start. A hop's end may fall further. A single hop may be undone, so these aren't the activation energies of diffusion. Climbing-image nudged elastic bands (NEBs) ran towards the likeliest neighbouring minima. A saddle was sought at each hump, and any that converged was relaxed down both sides, until saddles, or NEBs with no hump, joined the two ends, or a few rounds had run. The lowest hops found are given, with each sort of end in turn. Rates are from harmonic transition-state theory with quantum modes and no thermal expansion, times Skodje and Truhlar's tunnelling factor for a parabolic barrier. A prefactor is one saddle's rate divided by exp(−barrier/kT), so it includes the zero-point energy, which the barrier leaves out. Every method's rate has r²SCAN's prefactor, in which any other mode within 15 cm⁻¹ of zero counts as 15. The modes are the whole cell's, at the lower cutoff. Structures and charges are r²SCAN's. In, Ga and Zn count as bonded to O within 2.65, 2.35 and 2.5 Å, and to H within 2.45, 2.2 and 2.25. A bond to O is broken or made if it passes that by 0.15 Å on both sides. Coordinates are in Å from the O, the vacant site, the H or the middle of two H.", "film's_making": "The film is modelled by 7 cubic, periodic and stoichiometric cells of 150 atoms, with no surface and no hydrogen of their own. A learned potential cooled each from a melt, at 30 K/ps from 1,900 to 700 K, at no pressure. Most compositions were cooled more slowly, but those like this one then tend to crystallise. 1 more of this film's cells was dropped for beginning to crystallise. r²SCAN relaxed the cells to zero pressure, though a cube keeps a shear stress of about 1 GPa, and aged them: it put a vacancy (neutral, and +2) or a proton at each O, or a hydride beside each metal atom, relaxed, undid that and relaxed again, and kept any form that was over 0.04 eV lower with no O–O or metal–metal bond. A wider search can still find lower ones. A sputtered or ALD film isn't made so, and its structure may differ.", "known_errors": "At 34 sites r²SCAN's search was repeated with twice the effort and another seed. Of their 50 lowest barriers, 37 stayed within 0.05 eV. The rest moved by a median of 24%, and three several-fold, mostly as the defect began in another form. At the full cutoff and with opposite finite differences, 12 hops' r²SCAN prefactors moved by 0.08 of a decade (root mean square; 20%), but the harmonic approximation itself wasn't tested. Converged again in cells eight times as large, in r²SCAN at the lower cutoff, 61 barriers moved by 0.10 eV (root mean square; 12% of their mean), and most where the defect rearranges the film widely. Nine more had saddles whose filled level lay over r²SCAN's conduction edge or within 0.3 eV of it, and at least four of those ionised. Even with their electrons kept at the defect, the nine fell by 25% on average (17% in HSE06 at those structures), and two by over 75%. At the same structures, 31 r²SCAN barriers differed in VASP by 0.05 eV (root mean square; 6%). Against the RPA at the same structures, 36 barriers of defects with H were on average 12% lower in r²SCAN, and 7 to 8% in HSE06 and DD-PBE0, while HISS's scattered by 12%. For 24 of bare vacancies, the root mean square difference was 5% in HSE06 and DD-PBE0, 10% in r²SCAN and 14% in HISS. ", "lab_check": "We found no measured barrier or rate that is known to be this defect's, so these values are unchecked. Models of films' anneals and transistors' drift that were built on like calculations have missed their tests against measurements.", "cell": {"atoms": "Ga12 Zn60 O78", "side_Å": 12.34, "film's_density_g/cm³": 5.27}, "site": "cell 5, site 117 (Zn4), an O that was chosen at random, apart from its cell's others", "charges": [{"charge": "+2", "start": {"vacant_O_site_in_the_perfect_film,_which_isn't_the_chosen_one": {"its_metals_(and_how_many_O_each_has)": "Zn at 1.86 Å (4 O), Zn at 1.93 Å (4 O), Zn at 1.96 Å (4 O), Zn at 2.16 Å (4 O)", "Bader_charge_e": -1.28, "electron's_potential_energy_over_the_mean_at_O_eV": 0.07}}, "search": "19 relaxations at neighbouring places, 75 NEBs and 76 saddles", "hops": [{"hop": "the vacancy moves", "saddles_on_the_way": 1, "film's_change": {"furthest_move": "O by 2.25 Å", "move_over_0.5_Å": "7 O and 9 Zn", "bonds_broken": "11 Zn–O", "bonds_made": "10 Zn–O"}, "saddle": {"its_unstable_mode_moves_most": "O", "moving_O's_metals": "Zn at 1.87 Å (4 O), Zn at 1.89 Å (4 O), Zn at 2.01 Å (4 O)", "imaginary_wavenumber_cm⁻¹": 53}, "end": {"metals_about_the_emptied_site": "GaZn3"}, "end_over_the_start_eV": {"r²SCAN": 0.94, "HSE06": 1.09, "DD-PBE0": 1.06, "HISS": 1.0, "HSE06, relaxed": 1.1}, "barrier_eV": {"r²SCAN": 1.68, "HSE06": 1.76, "DD-PBE0": 1.74, "HISS": 1.75, "HSE06, relaxed": 1.77}, "barrier's_range_across_methods": {"eV": 0.09, "percent_of_their_mean": 5}, "zero-point_change_eV": 0.03, "rates": {"100 °C": {"prefactor_THz": 13.0, "log10_of_the_rate_per_second": {"r²SCAN": -9.6, "HSE06": -10.6, "DD-PBE0": -10.4, "HISS": -10.5, "HSE06, relaxed": -10.8}, "range_in_decades": 1.2}, "250 °C": {"prefactor_THz": 17.0, "log10_of_the_rate_per_second": {"r²SCAN": -3.0, "HSE06": -3.7, "DD-PBE0": -3.6, "HISS": -3.6, "HSE06, relaxed": -3.8}, "range_in_decades": 0.9}, "400 °C": {"prefactor_THz": 19.0, "log10_of_the_rate_per_second": {"r²SCAN": 0.7, "HSE06": 0.1, "DD-PBE0": 0.2, "HISS": 0.2, "HSE06, relaxed": 0.0}, "range_in_decades": 0.7}}}, {"hop": "the vacancy moves", "saddles_on_the_way": 2, "at_the_highest": "a rearrangement on the way", "film's_change": {"furthest_move": "Zn by 2.21 Å", "move_over_0.5_Å": "17 Zn, 1 Ga and 16 O", "bonds_broken": "1 Ga–O and 16 Zn–O", "bonds_made": "1 Ga–O and 16 Zn–O"}, "saddle": {"its_unstable_mode_moves_most": "Ga", "moving_O's_metals": "Ga at 1.85 Å (4 O), Zn at 1.97 Å (4 O), Zn at 2.03 Å (5 O)", "imaginary_wavenumber_cm⁻¹": 86}, "end": {"metals_about_the_emptied_site": "Zn4"}, "end_over_the_start_eV": {"r²SCAN": 0.63, "HSE06": 0.62, "DD-PBE0": 0.56, "HISS": 0.45, "HSE06, relaxed": 0.64}, "barrier_eV": {"r²SCAN": 1.85, "HSE06": 1.91, "DD-PBE0": 1.9, "HISS": 1.96, "HSE06, relaxed": 1.93}, "barrier's_range_across_methods": {"eV": 0.11, "percent_of_their_mean": 6}, "zero-point_change_eV": 0.02, "rates": {"100 °C": {"prefactor_THz": 0.39, "log10_of_the_rate_per_second": {"r²SCAN": -13.4, "HSE06": -14.3, "DD-PBE0": -14.0, "HISS": -14.9, "HSE06, relaxed": -14.4}, "range_in_decades": 1.4}, "250 °C": {"prefactor_THz": 0.44, "log10_of_the_rate_per_second": {"r²SCAN": -6.2, "HSE06": -6.8, "DD-PBE0": -6.6, "HISS": -7.2, "HSE06, relaxed": -6.9}, "range_in_decades": 1.0}, "400 °C": {"prefactor_THz": 0.47, "log10_of_the_rate_per_second": {"r²SCAN": -2.2, "HSE06": -2.7, "DD-PBE0": -2.5, "HISS": -3.0, "HSE06, relaxed": -2.8}, "range_in_decades": 0.8}}}, {"hop": "the vacancy moves", "saddles_on_the_way": 4, "film's_change": {"furthest_move": "O by 3.08 Å", "move_over_0.5_Å": "21 O, 15 Zn and 2 Ga", "bonds_broken": "2 Ga–O and 19 Zn–O", "bonds_made": "2 Ga–O and 18 Zn–O"}, "saddle": {"its_unstable_mode_moves_most": "O", "moving_O's_metals": "Zn at 1.90 Å (3 O), Ga at 2.01 Å (4 O), Zn at 2.03 Å (4 O)", "imaginary_wavenumber_cm⁻¹": 78}, "end": {"metals_about_the_emptied_site": "GaZn3"}, "end_over_the_start_eV": {"r²SCAN": 0.8, "HSE06": 0.88, "DD-PBE0": 0.87, "HISS": 0.88, "HSE06, relaxed": 0.88}, "barrier_eV": {"r²SCAN": 1.86, "HSE06": 1.98, "DD-PBE0": 2.01, "HISS": 2.15, "HSE06, relaxed": 2.0}, "barrier's_range_across_methods": {"eV": 0.29, "percent_of_their_mean": 14}, "zero-point_change_eV": -0.05, "other_saddles_that_slow_it": [{"over_r²SCAN's_highest_eV": {"r²SCAN": -0.01, "HSE06": -0.07, "DD-PBE0": -0.11, "HISS": -0.19}, "imaginary_wavenumber_cm⁻¹": 86, "zero-point_change_eV": 0.02, "prefactor_THz": {"100 °C": 0.39, "250 °C": 0.44, "400 °C": 0.47}}], "rates": {"100 °C": {"prefactor_THz": 0.7, "log10_of_the_rate_per_second": {"r²SCAN": -13.7, "HSE06": -15.0, "DD-PBE0": -15.4, "HISS": -17.2, "HSE06, relaxed": -15.2}, "range_in_decades": 3.5}, "250 °C": {"prefactor_THz": 0.55, "log10_of_the_rate_per_second": {"r²SCAN": -6.5, "HSE06": -7.5, "DD-PBE0": -7.7, "HISS": -9.0, "HSE06, relaxed": -7.6}, "range_in_decades": 2.5}, "400 °C": {"prefactor_THz": 0.5, "log10_of_the_rate_per_second": {"r²SCAN": -2.5, "HSE06": -3.3, "DD-PBE0": -3.4, "HISS": -4.4, "HSE06, relaxed": -3.4}, "range_in_decades": 1.9}}, "notes": ["Its rates count the other saddle given too, while the barrier and the prefactor beside them are those of r²SCAN's highest alone. A height over it is from single points at both saddles, as the search left them, with spin tested only at a narrow gap. Relaxed HSE06 takes HSE06's."]}]}, {"charge": "0", "start": {"vacant_O_site_in_the_perfect_film": {"its_metals_(and_how_many_O_each_has)": "Zn at 1.90 Å (4 O), Zn at 1.95 Å (4 O), Zn at 1.99 Å (4 O), Zn at 2.06 Å (4 O)", "Bader_charge_e": -1.29, "electron's_potential_energy_over_the_mean_at_O_eV": -0.23}, "trapped_electrons": {"of_the_highest_filled_level": "Zn with 3 O has 8% (and gains 0.46 e), Zn with 3 O has 6% (and gains 0.37 e), Zn with 3 O has 6% (and gains 0.34 e)", "closest_of_those_metals": "Zn–Zn at 2.64 Å, against 3.08 in the perfect film"}}, "search": "12 relaxations at neighbouring places, 25 NEBs and 18 saddles", "ionising": "It can give electrons to the conduction band. In r²SCAN the lowest such way found has its top 1.00 eV over the start. That is only an upper bound, and has no rate, since the band lies well over its true edge at this k-point. That way is lower than any hop that was found at this charge, so in r²SCAN it would probably ionise first.", "hops": [{"hop": "the vacancy moves", "saddles_on_the_way": 2, "film's_change": {"furthest_move": "O by 2.37 Å", "move_over_0.5_Å": "5 O and 5 Zn", "bonds_broken": "1 Ga–O and 6 Zn–O", "bonds_made": "9 Zn–O"}, "saddle": {"its_unstable_mode_moves_most": "O", "moving_O's_metals": "Zn at 1.86 Å (4 O), Zn at 1.96 Å (3 O), Zn at 2.07 Å (5 O)", "atoms_within_3.5_Å_of_the_moving_O_xyz": "O 0.00 0.00 0.00; Zn -1.81 -0.16 -0.41; Zn 1.54 -1.15 0.38; Zn -0.10 2.03 -0.39; Zn 0.61 0.92 2.33; Ga 2.13 0.33 -1.48; O -2.17 1.77 -0.02; O 1.60 -0.78 2.33; O 0.32 2.60 1.42; O 1.97 2.17 -1.02; O 1.24 -0.15 -3.06; O -0.67 2.41 -2.27; Zn -0.53 0.63 -3.28; O 1.36 -3.11 0.44", "imaginary_wavenumber_cm⁻¹": 99}, "end": {"trapped_electrons": {"of_the_highest_filled_level": "Zn with 3 O has 18% (and gains 0.47 e), Ga with 3 O has 18% (and gains 0.71 e)", "closest_of_those_metals": "Zn–Ga at 2.48 Å, against 3.19 in the perfect film"}, "metals_about_the_emptied_site": "GaZn3"}, "end_over_the_start_eV": {"r²SCAN": 0.08, "HSE06": 0.17, "DD-PBE0": 0.19, "HISS": 0.23, "HSE06, relaxed": 0.18}, "barrier's_range_across_methods": {"eV": 0.56, "percent_of_their_mean": 23}, "zero-point_change_eV": -0.08, "rates": {"100 °C": {"prefactor_THz": 540.0, "log10_of_the_rate_per_second": {"r²SCAN": -13.8, "HSE06": -16.9, "DD-PBE0": -18.0, "HISS": -21.3, "HSE06, relaxed": -16.9}, "range_in_decades": 7.5}, "250 °C": {"prefactor_THz": 390.0, "log10_of_the_rate_per_second": {"r²SCAN": -5.8, "HSE06": -7.9, "DD-PBE0": -8.7, "HISS": -11.1, "HSE06, relaxed": -8.0}, "range_in_decades": 5.4}, "400 °C": {"prefactor_THz": 340.0, "log10_of_the_rate_per_second": {"r²SCAN": -1.3, "HSE06": -3.0, "DD-PBE0": -3.6, "HISS": -5.4, "HSE06, relaxed": -3.0}, "range_in_decades": 4.2}}}]}], "note_on_the_runs": "A run of rough relaxations has up to four, with the time of all and the steps of the longest.", "run_times": ["rough r²SCAN relaxations of a search, in our DFT code, 9 runs (149 atoms): 189 to 999 s each on 4 vCPUs (AMD EPYC, Intel Xeon).", "rough r²SCAN bands, with their saddles and descents, in our DFT code, 100 runs (149 atoms): 128 to 4,709 s each on 4 vCPUs (AMD EPYC, Intel Xeon).", "r²SCAN saddle search and single point, in our DFT code, 5 runs (149 atoms): 145 to 227 s each on 8 vCPUs (AMD EPYC).", "single points in HSE06, DD-PBE0, HISS, with the search for lower states, in our DFT code, 8 runs (149 atoms): 34 to 98 s each on one H100.", "HSE06 saddle search and single point, in our DFT code, 2 runs (149 atoms): 388 to 950 s each on 16 vCPUs (AMD EPYC 9R45, Intel Xeon Platinum 8488C).", "r²SCAN relaxation and single point, in our DFT code, 4 runs (149 atoms): 132 to 159 s each on 8 vCPUs (AMD EPYC).", "HSE06 relaxation and single point, in our DFT code, 2 runs (149 atoms): 309 to 457 s each on 16 vCPUs (AMD EPYC 9R45, Intel Xeon 6975P-C).", "the whole cell's rough r²SCAN force constants, by finite differences, in our DFT code, 6 runs (149 atoms): 133 to 185 s each on one H100.", "HSE06 saddle search and single point, in our DFT code, 2 runs (149 atoms): 21 to 34 s each on one H100.", "HSE06 relaxation and single point, in our DFT code, 2 runs (149 atoms): 20 to 26 s each on one H100.", "single points in r²SCAN, HSE06, DD-PBE0, HISS, with the search for lower states, in our DFT code, 2 runs (149 atoms): 37 to 41 s each on one H100."]}